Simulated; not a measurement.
{"material": "Pm-3m NbIr₃(100) on I4₁/amd TiO₂(112)", "family": "metals on semiconductors and insulators", "design": {"substrate": "TiO2 I4_1/amd", "film": "NbIr3", "fit": 1}, "method": "One abrupt interface between two stoichiometric slabs in vacuum, at 0 K, with the film strained to the substrate. Indices are on the axes of each space group's standard setting. Each crystal was relaxed beforehand in r²SCAN+rVV10 in VASP. The learned potential PET-MAD ranked its faces and endings, and with D3 chose the arrangement, and but for magnetic metals and some other magnets set the film's thinning and inner displacements and each slab's far face, which DFT holds as they are. r²SCAN+rVV10 in our DFT code (PAW, 480 eV, dipole correction) relaxed up to 6 Å on each side of the interface, and the same atoms of each slab alone, for up to three pairs of endings. The values are those of the pair with the highest work of separation less the cost of its two cuts, which is the potential's less what the bare slabs gain in DFT. Band edges are those of the unstrained bulk crystals in HSE06, plus any spin–orbit shift from r²SCAN in VASP, lined up by the atoms' potentials in each slab's middle, and followed to the interface along any field there.", "check_against_measurements": {"summary": "The barriers were compared with published measurements on 249 pairs, whatever face was measured and with a pair's two barriers related by its measured gap, and were 0.45 eV off for electrons and 0.53 for holes (root mean square), with the largest misses on wide gaps. Their differences between two substrates under one metal beat predicting none, though for electrons only narrowly without the gaps of over 5 eV, but those between two metals on one substrate didn't: they were 0.44 eV off against 0.38, though 70% of those measured at 0.2 eV or more had the right sign. The works were compared with those of 62 pairs, mostly from liquid drops on ceramics or glass and then raised by 28% (the median by which the solid metals' calculated surface energies exceed their liquids' measured surface tensions), and were 0.76 J/m² too high on average, most of all on nitrides, SiC and diamond, and their differences were worse than predicting none (1.04 against 0.54 J/m²). The dipole is unchecked. Where two metals' barriers were calculated to differ by 0.65 eV or more, the measured difference was typically a third of that, so a ranking of metals is the calculation's, and may not hold in real contacts. The 25 electron barriers that were calculated at 0.6 eV or less, with 1.5 eV or more for holes, were 0.5 eV too low on average. About a fifth of the library was added after this comparison: most of its magnets, ordered alloys and semimetals, every crystal of over 24 atoms, and those with Pr, Nd or a noble gas. Eleven electron barriers with those metals, seven of them Cr's, were then 0.77 eV off, or 0.43 without Cr on BN, which was 2.2 eV too low. Three more were stopped unfinished.", "properties": {"electron barrier": {"bar": "missed, with an error in a change of substrate of 0.63 eV, against a bar of 0.40 and 1.31 for predicting no change", "least_change_taken_as_resolved": "0.65 eV"}, "hole barrier": {"bar": "missed, with an error in a change of substrate of 0.80 eV, against a bar of 0.40 and 1.71 for predicting no change", "least_change_taken_as_resolved": "0.8 eV"}}, "failed": {"a barrier's change between two metals on one substrate": "an error of 0.44 eV, against a bar of 0.40 and 0.38 for predicting no change", "work of separation": "an error in a change of 1.04 J/m², against a bar of 0.45 and 0.54 for predicting no change"}}, "known_limit": "Against measurements of liquid metals on crystals with a gap, this method's works of separation did worse than predicting no change. They are those of ideal, clean faces, and can be many times the measured ones, above all on diamond, SiC and nitrides. Our DFT code often warns that a k-mesh, which is shifted off Γ, lacks the crystal's symmetry. For 107 bulk crystals with that warning, the HSE06 gaps were within 0.1 eV of VASP's. Its effect on the slabs is untested.", "warnings": ["Nothing tests how far the two crystals would react in time, or whether this interface could be grown. Other faces, endings or oxygen contents can give very different values."], "substrate": {"formula": "TiO2", "space_group": "I4_1/amd", "lattice_lengths_A": [3.785, 3.785, 9.516], "face": "(112)", "cells_in_the_ending": 1, "outer_planes_before_relaxing": "O₂, Ti₂ at 1.0 Å, O₂ at 1.9 Å, O₂ at 2.3 Å", "on_the_relaxed_bare_face": "each element's outermost atom lies at a depth of 0.0 Å for O and 1.0 Å for Ti", "hse06_gap_eV": 3.59, "r2scan_rvv10_gap_without_spin_orbit_coupling_eV": 2.48, "spin_orbit_coupling_included": false, "bare_ionisation_energy_eV": 8.77, "bare_electron_affinity_eV": 5.17}, "film": {"formula": "NbIr3", "space_group": "Pm-3m", "lattice_lengths_A": [3.888, 3.888, 3.888], "face": "(100)", "cells_in_the_ending": 1, "outer_planes_before_relaxing": "NbIr, Ir₂ at 1.9 Å", "on_the_relaxed_bare_face": "each element's outermost atom lies at a depth of 0.0 Å for Nb and 0.1 Å for Ir", "note": "The lattice lengths are the unstrained crystal's, and the bare levels the strained film's.", "bare_work_function_eV": 5.07}, "fit": "2 cells of NbIr₃(100) on 1 of TiO₂(112), with [01-1] along [1-10], in 29.2 Å² and 72 atoms; the film is strained by −0.7% and −2.6% in the plane and +1.3% along its normal", "values": {"electron_barrier_eV": 0.82, "hole_barrier_eV": 2.77, "work_of_separation_J_per_m2": 2.51, "shortest_distance_across_A": 1.9, "interface_dipole_eV": -0.93}, "standard_errors": {}, "definitions": {"electron_barrier_eV": "The substrate's conduction edge less the Fermi level.", "hole_barrier_eV": "The Fermi level less the substrate's valence edge.", "work_of_separation_J_per_m2": "The energy to part the interface into two relaxed slabs, with the film still strained.", "shortest_distance_across_A": "The shortest distance between an atom of the substrate and one of the film.", "interface_dipole_eV": "How far joining raises the film's levels against the substrate's, from where a common vacuum level puts them."}, "search": ["the learned potential PET-MAD, with D3's dispersion, relaxed 32 placings of 2 pairs of endings, and has a work of separation of 2.67 J/m² for this one", "TiO₂ ends, before relaxing and in one cell of its face, in O₂, Ti₂ at 1.0 Å, O₂ at 1.9 Å, O₂ at 2.3 Å", "NbIr₃ ends, before relaxing and in one cell of its face, in NbIr, Ir₂ at 1.9 Å"], "other_endings": ["in the same DFT with NbIr₃ ending in Ir₂, NbIr at 1.9 Å, which ranks 1.07 J/m² behind: electron barrier 0.41 eV, hole barrier 3.18 eV, dipole −0.56 eV and work of separation 1.46 J/m², with a bare work function of 5.03 eV for NbIr₃ and Ir–O nearest across (its joined cell's furthest atom, of O, moved 0.66 Å; less sure, for charge in r²SCAN's own bands)"], "bonding": "shortest distance across 1.90 Å (Nb–O, the film's atom first); contacts within 1.17 times their covalent radii and 0.7 Å of both atoms' shortest: Nb–O 6.8 per nm² at 1.90 Å, Ir–Ti 6.8 per nm² at 2.81 Å", "structure": {"cell_A": [[5.353, 0.0, 0.0], [0.0, 5.459, 0.0], [0.0, 0.0, 43.2]], "symbols": "O O Ti Ti O O O O Ti Ti O O O O Ti Ti O O O O Ti Ti O O O O Ti Ti O O O O Ti Ti O O O O Ti Ti O O O O Ti Ti O O Ir Ir Nb Ir Ir Ir Nb Ir Ir Ir Nb Ir Ir Ir Nb Ir Ir Ir Nb Ir Ir Ir Nb Ir", "substrate_atoms": 48, "positions_from_the_learned_potential_A": [[4.09, 4.95, 6.89], [5.28, 2.22, 6.88], [4.23, 1.0, 7.87], [5.14, 3.73, 7.87], [0.07, 0.15, 8.87], [3.95, 2.88, 8.87], [1.33, 3.52, 9.13], [2.68, 0.79, 9.13], [1.42, 5.18, 10.15], [2.59, 2.45, 10.15], [2.69, 4.19, 11.12], [1.33, 1.46, 11.12], [3.99, 2.12, 11.5], [0.02, 4.85, 11.5], [4.01, 3.83, 12.47], [5.35, 1.1, 12.47], [5.35, 2.83, 13.44], [4.01, 0.1, 13.44], [1.34, 0.79, 13.83], [2.68, 3.52, 13.83], [1.34, 2.52, 14.8], [2.68, 5.25, 14.8], [2.68, 1.52, 15.77], [1.34, 4.25, 15.77], [4.01, 4.94, 16.16], [5.35, 2.21, 16.16], [4.01, 1.21, 17.13], [5.35, 3.94, 17.13], [5.35, 0.21, 18.1], [4.01, 2.94, 18.1], [1.34, 3.62, 18.49], [2.68, 0.9, 18.49], [1.34, 5.35, 19.46], [2.68, 2.62, 19.46], [2.7, 4.35, 20.42], [1.32, 1.63, 20.42], [4.0, 2.29, 20.84], [0.01, 5.02, 20.83], [4.02, 4.04, 21.79], [5.34, 1.31, 21.79], [5.24, 2.98, 22.83], [4.13, 0.25, 22.83], [1.39, 1.15, 23.1], [2.62, 3.88, 23.1], [1.35, 2.82, 24.08], [2.67, 0.09, 24.08], [3.13, 1.95, 24.58], [0.88, 4.68, 24.58], [2.01, 3.5, 36.32], [4.69, 3.51, 36.31], [0.67, 4.87, 34.5], [0.67, 2.14, 34.45], [2.01, 3.51, 32.46], [4.69, 3.51, 32.46], [0.67, 4.87, 30.52], [0.67, 2.14, 30.51], [2.01, 3.51, 28.55], [4.69, 3.51, 28.56], [0.64, 4.84, 26.45], [0.69, 2.17, 26.65], [4.69, 0.78, 36.32], [2.01, 0.78, 36.31], [3.35, 2.14, 34.5], [3.35, 4.87, 34.45], [4.69, 0.78, 32.46], [2.01, 0.78, 32.46], [3.35, 2.14, 30.52], [3.35, 4.87, 30.51], [4.68, 0.78, 28.56], [2.01, 0.78, 28.55], [3.39, 2.11, 26.45], [3.33, 4.89, 26.65]], "relaxed_positions_A": [[4.09, 4.95, 6.89], [5.28, 2.22, 6.88], [4.23, 1.0, 7.87], [5.14, 3.73, 7.87], [0.07, 0.15, 8.87], [3.95, 2.88, 8.87], [1.33, 3.52, 9.13], [2.68, 0.79, 9.13], [1.42, 5.18, 10.15], [2.59, 2.45, 10.15], [2.69, 4.19, 11.12], [1.33, 1.46, 11.12], [3.99, 2.12, 11.5], [0.02, 4.85, 11.5], [4.01, 3.83, 12.47], [5.35, 1.1, 12.47], [5.35, 2.83, 13.44], [4.01, 0.1, 13.44], [1.34, 0.79, 13.83], [2.68, 3.52, 13.83], [1.34, 2.52, 14.8], [2.68, 5.25, 14.8], [2.68, 1.52, 15.77], [1.34, 4.25, 15.77], [4.01, 4.94, 16.16], [5.35, 2.21, 16.16], [4.01, 1.21, 17.13], [5.35, 3.94, 17.13], [5.35, 0.21, 18.1], [4.01, 2.94, 18.1], [1.34, 3.62, 18.49], [2.68, 0.9, 18.49], [1.34, 5.35, 19.46], [2.68, 2.62, 19.46], [2.69, 4.36, 20.42], [1.32, 1.63, 20.42], [4.0, 2.3, 20.83], [0.02, 5.03, 20.83], [4.03, 4.06, 21.79], [5.34, 1.33, 21.79], [5.26, 3.01, 22.82], [4.11, 0.28, 22.82], [1.38, 1.14, 23.11], [2.64, 3.87, 23.11], [1.37, 2.82, 24.08], [2.65, 0.09, 24.08], [3.12, 1.94, 24.62], [0.89, 4.67, 24.62], [2.01, 3.48, 36.38], [4.69, 3.48, 36.38], [0.67, 4.84, 34.57], [0.67, 2.11, 34.52], [2.01, 3.48, 32.52], [4.68, 3.48, 32.53], [0.67, 4.85, 30.56], [0.67, 2.11, 30.57], [2.01, 3.49, 28.6], [4.69, 3.49, 28.62], [0.62, 4.81, 26.49], [0.68, 2.13, 26.71], [4.69, 0.75, 36.38], [2.01, 0.75, 36.38], [3.35, 2.11, 34.57], [3.35, 4.84, 34.52], [4.68, 0.75, 32.52], [2.01, 0.75, 32.53], [3.35, 2.12, 30.56], [3.34, 4.84, 30.57], [4.68, 0.76, 28.62], [2.0, 0.76, 28.6], [3.4, 2.08, 26.49], [3.34, 4.86, 26.71]], "largest_force_eV_per_A": 0.069}, "run_times": ["structure search with the learned potential PET-MAD and D3 (72 atoms): 180 s on 16 vCPUs (AMD EPYC).", "r²SCAN+rVV10 potentials and edges of a bulk crystal in our DFT code (6 atoms): 7 s on 16 vCPUs (Intel Xeon).", "HSE06 band edges of a bulk crystal in our DFT code (6 atoms): 8 s on 16 vCPUs (AMD EPYC).", "r²SCAN+rVV10 relaxation of a slab in our DFT code, 5 runs (24 to 72 atoms): 35 to 295 s each on 16 vCPUs (AMD EPYC, Intel Xeon).", "r²SCAN+rVV10 single point of a slab in our DFT code, 5 runs (24 to 72 atoms): 19 to 106 s each on 16 vCPUs (AMD EPYC, Intel Xeon)."]}